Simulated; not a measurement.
{"series": "Adsorption of the methylchlorosilanes on Si(100)-(2×1), with one OH and one H on each dimer, and every OH on the same side of the row, beyond DFT", "what_changes": "the number of Cl", "about": "These values are gathered from the members' own records, and the series may have further members that aren't given here. A pair of members is compared in the methods that have both. The methods disagree on it if two put it in opposite orders, each by more than any stated margin, and it's otherwise too close to tell if one is within that margin. Signs are counted likewise. A percentage is null where the mean size is within the margin. Agreement between methods doesn't show that they're right.", "quantities": [{"quantity": "adsorption energy, in eV", "methods_and_checks": ["Plane-wave PAW DFT, with one adsorbate in a periodic slab's cell. A learned potential proposed the poses, r²SCAN+rVV10 relaxed the best, and the other functionals took its lowest structure, which they relaxed again on metals and left as it was elsewhere, so another form may be lower in them. Each value is for the lowest structure found in which the adsorbate stays whole, counted from the clean slab and the free adsorbate, and is negative for binding. A member that reacted in every start, or in effect in its lowest structure, is missing. Reactions weren't searched for and no barrier was calculated, so a member with no remark on a lower product may be only metastable too. Members can also differ in their cell, as each one's coverage shows, and unlike surfaces in their slab's thickness and in how fully they're ended. The methods beyond DFT are single points on r²SCAN+rVV10's structures. The RPA takes the whole slab and PBEsol's orbitals, and rSE adds renormalised single excitations. A CCSD(T)-corrected value is RPA+rSE's on the slab, or failing that r²SCAN+rVV10's, plus CCSD(T)'s difference from it on a capped cluster."], "members": [{"member": "SiMe3Cl", "note": "0.8 per nm²; hydrogen-bonded; counted from a metastable form of the clean slab; in r²SCAN+rVV10 its class is unchecked against measurements; in CCSD(T) its class is unchecked against measurements", "CCSD(T)-corrected": -0.41, "RPA+rSE": -0.48, "RPA": -0.33, "r²SCAN+rVV10": -0.47, "rev-vdW-DF2": -0.46, "RPBE-D3": -0.46, "HSE06-D3": -0.53, "ωB97M-V": -0.49}, {"member": "SiCl4", "note": "0.8 per nm²; no bond to the surface; counted from a metastable form of the clean slab; in r²SCAN+rVV10 its class is unchecked against measurements; in CCSD(T) its class is unchecked against measurements", "CCSD(T)-corrected": -0.35, "RPA+rSE": -0.37, "RPA": -0.28, "r²SCAN+rVV10": -0.36, "rev-vdW-DF2": -0.34, "RPBE-D3": -0.35, "HSE06-D3": -0.46, "ωB97M-V": -0.42}], "agreement": {"margin": 0.05, "all methods": {"on_each_member's_sign": {"agree": 2, "disagree": 0}, "on_each_pair's_order": {"agree": 0, "disagree": 0, "too_close_to_tell": 1}}, "RPA+rSE against CCSD(T)-corrected": {"on_each_member's_sign": {"agree": 2, "disagree": 0}, "on_each_pair's_order": {"agree": 1, "disagree": 0}, "mean_difference": -0.045, "mean_absolute_difference_as_percent_of_the_mean_size": 11.8, "mean_absolute_difference_in_changes_between_members_as_percent_of_their_mean_size": 83.3}, "RPA against CCSD(T)-corrected": {"on_each_member's_sign": {"agree": 2, "disagree": 0}, "on_each_pair's_order": {"agree": 0, "disagree": 0, "too_close_to_tell": 1}, "mean_difference": 0.075, "mean_absolute_difference_as_percent_of_the_mean_size": 19.7, "mean_absolute_difference_in_changes_between_members_as_percent_of_their_mean_size": 16.7}, "r²SCAN+rVV10 against CCSD(T)-corrected": {"on_each_member's_sign": {"agree": 2, "disagree": 0}, "on_each_pair's_order": {"agree": 1, "disagree": 0}, "mean_difference": -0.035, "mean_absolute_difference_as_percent_of_the_mean_size": 9.2, "mean_absolute_difference_in_changes_between_members_as_percent_of_their_mean_size": 83.3}, "rev-vdW-DF2 against CCSD(T)-corrected": {"on_each_member's_sign": {"agree": 2, "disagree": 0}, "on_each_pair's_order": {"agree": 1, "disagree": 0}, "mean_difference": -0.02, "mean_absolute_difference_as_percent_of_the_mean_size": 7.9, "mean_absolute_difference_in_changes_between_members_as_percent_of_their_mean_size": 100.0}, "RPBE-D3 against CCSD(T)-corrected": {"on_each_member's_sign": {"agree": 2, "disagree": 0}, "on_each_pair's_order": {"agree": 1, "disagree": 0}, "mean_difference": -0.025, "mean_absolute_difference_as_percent_of_the_mean_size": 6.6, "mean_absolute_difference_in_changes_between_members_as_percent_of_their_mean_size": 83.3}, "HSE06-D3 against CCSD(T)-corrected": {"on_each_member's_sign": {"agree": 2, "disagree": 0}, "on_each_pair's_order": {"agree": 1, "disagree": 0}, "mean_difference": -0.115, "mean_absolute_difference_as_percent_of_the_mean_size": 30.3, "mean_absolute_difference_in_changes_between_members_as_percent_of_their_mean_size": 16.7}, "ωB97M-V against CCSD(T)-corrected": {"on_each_member's_sign": {"agree": 2, "disagree": 0}, "on_each_pair's_order": {"agree": 1, "disagree": 0}, "mean_difference": -0.075, "mean_absolute_difference_as_percent_of_the_mean_size": 19.7, "mean_absolute_difference_in_changes_between_members_as_percent_of_their_mean_size": 16.7}}}]}